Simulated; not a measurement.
{"material": "amorphous Al₃₈Mg₃₂La₂₁Si₉ oxide", "family": "silicate, aluminate and oxynitride glasses", "design": {"Al": 38, "Mg": 32, "Sr": 0, "La": 21, "Y": 0, "Sc": 0, "Ta": 0, "Ti": 0, "nitrogen": 0}, "nominal_atomic_percent": {"Al": 15.93, "Mg": 13.42, "La": 8.8, "Si": 3.77, "O": 58.07}, "method": "One small cell of this glass, which a learned potential quenched from the melt. r²SCAN in the DFT code relaxed the atoms without spin, in a cell whose volume the potential had set, and HSE06 was run on the result. A gap lies between a cell's highest filled and lowest empty levels at Γ, so tail and defect states count. The formation energy is from the elements' crystals and O₂ and N₂ molecules, with no correction. The quench is many orders of magnitude faster than any real melt's, and the glass has no hydrogen or pores, so a deposited film may be denser or lighter. This composition may crystallise or unmix when it is really melted.", "check_against_measurements": "None of these values has been checked against measurements.", "atoms_in_the_cell": {"Al": 13, "La": 7, "Mg": 11, "O": 47, "Si": 3}, "shows_crystalline_order": false, "formation_energy_ev_per_atom": -3.148, "r2scan_gap_ev": 4.265, "hse06_gap_ev": 5.283, "relaxation": {"converged": true, "steps": 6, "energy_change_ev": -0.061, "largest_force_left_ev_per_angstrom": 0.042}, "structure_from_the_learned_potential": {"cubic_cell_side_angstrom": 10.185, "positions_angstrom": {"Al": [[8.744, 5.845, 3.729], [5.29, 7.15, 3.064], [7.104, 6.373, 0.282], [8.153, 4.006, 5.651], [0.108, 1.418, 8.77], [8.227, 1.222, 2.302], [5.216, 1.487, 2.54], [8.802, 4.413, 8.834], [2.976, 2.632, 4.037], [4.676, 9.294, 1.102], [3.153, 4.411, 6.823], [6.318, 9.8, 4.557], [9.51, 1.309, 6.131]], "La": [[0.672, 3.886, 0.828], [6.275, 6.889, 6.661], [0.583, 7.529, 0.015], [2.109, 6.145, 3.383], [7.356, 9.513, 9.429], [3.962, 5.769, 9.617], [3.654, 1.9, 9.431]], "Mg": [[2.372, 1.213, 6.248], [5.308, 4.116, 5.077], [5.283, 4.474, 2.261], [2.354, 7.503, 6.437], [0.13, 5.69, 6.871], [0.262, 8.828, 4.078], [8.078, 8.643, 2.21], [2.956, 9.542, 3.428], [10.184, 3.466, 3.75], [0.536, 0.595, 1.477], [6.629, 3.014, 10.151]], "O": [[4.768, 5.133, 6.73], [4.832, 3.788, 0.463], [9.838, 9.755, 5.819], [6.184, 6.216, 1.798], [8.412, 7.544, 0.417], [2.087, 5.874, 0.993], [6.629, 2.975, 6.099], [0.71, 1.741, 7.134], [4.934, 0.222, 3.696], [4.087, 0.788, 1.35], [1.324, 1.532, 10.084], [9.078, 2.583, 5.075], [9.717, 5.1, 5.03], [6.126, 0.318, 6.193], [6.085, 8.019, 4.405], [8.234, 1.219, 7.335], [2.064, 8.141, 4.629], [9.749, 2.125, 2.355], [7.563, 4.727, 10.02], [9.91, 9.782, 8.596], [4.419, 5.69, 3.663], [2.642, 7.959, 9.07], [6.074, 1.811, 8.547], [8.793, 0.066, 1.058], [0.043, 5.41, 9.103], [9.251, 2.772, 9.317], [9.028, 7.55, 3.565], [1.886, 3.711, 3.201], [4.643, 2.941, 3.39], [3.987, 8.099, 2.229], [2.021, 5.596, 6.272], [6.736, 2.046, 1.757], [4.724, 9.453, 9.485], [0.464, 7.642, 7.203], [4.202, 8.073, 7.07], [8.382, 4.832, 7.205], [3.29, 3.008, 5.759], [1.121, 9.108, 2.225], [8.099, 8.339, 7.402], [3.059, 0.19, 7.746], [7.216, 5.047, 4.477], [6.36, 9.076, 1.349], [2.271, 1.045, 4.281], [2.936, 3.968, 8.515], [6.041, 6.908, 9.154], [9.626, 5.005, 2.433], [7.765, 0.113, 3.619]], "Si": [[6.679, 1.615, 7.007], [9.618, 8.874, 7.215], [3.679, 8.977, 8.312]]}}, "structure_relaxed_by_dft": {"cubic_cell_side_angstrom": 10.185, "positions_angstrom": {"Al": [[8.75, 5.824, 3.721], [5.268, 7.174, 3.053], [7.104, 6.37, 0.281], [8.179, 4.003, 5.649], [0.082, 1.419, 8.761], [8.231, 1.21, 2.288], [5.22, 1.509, 2.54], [8.798, 4.424, 8.832], [2.98, 2.634, 4.053], [4.685, 9.324, 1.115], [3.171, 4.414, 6.829], [6.321, 9.807, 4.546], [9.517, 1.311, 6.131]], "La": [[0.676, 3.886, 0.802], [6.278, 6.888, 6.658], [0.596, 7.552, 0.094], [2.082, 6.132, 3.42], [7.349, 9.468, 9.43], [3.956, 5.78, 9.613], [3.655, 1.896, 9.419]], "Mg": [[2.371, 1.201, 6.239], [5.335, 4.087, 5.096], [5.232, 4.498, 2.266], [2.343, 7.515, 6.426], [0.145, 5.685, 6.869], [0.235, 8.826, 4.074], [8.07, 8.643, 2.211], [2.919, 9.537, 3.419], [10.178, 3.444, 3.728], [0.52, 0.583, 1.449], [6.631, 3.015, 10.161]], "O": [[4.792, 5.132, 6.745], [4.816, 3.78, 0.469], [9.858, 9.766, 5.826], [6.143, 6.224, 1.778], [8.421, 7.524, 0.443], [2.088, 5.884, 1.004], [6.659, 2.963, 6.105], [0.711, 1.771, 7.134], [4.946, 0.236, 3.683], [4.093, 0.823, 1.346], [1.31, 1.53, 10.07], [9.085, 2.57, 5.063], [9.734, 5.08, 5.016], [6.161, 0.306, 6.196], [6.087, 8.025, 4.393], [8.26, 1.231, 7.356], [2.043, 8.151, 4.629], [9.76, 2.096, 2.339], [7.541, 4.726, 10.001], [9.919, 9.773, 8.592], [4.403, 5.713, 3.669], [2.619, 7.968, 9.106], [6.061, 1.815, 8.537], [8.791, 0.056, 1.031], [0.046, 5.406, 9.123], [9.245, 2.785, 9.329], [9.042, 7.526, 3.534], [1.893, 3.716, 3.233], [4.647, 2.958, 3.4], [3.973, 8.143, 2.233], [2.045, 5.598, 6.263], [6.743, 2.048, 1.764], [4.695, 9.465, 9.496], [0.472, 7.638, 7.178], [4.18, 8.049, 7.111], [8.399, 4.846, 7.199], [3.321, 3.004, 5.775], [1.106, 9.108, 2.225], [8.112, 8.326, 7.377], [3.038, 0.171, 7.736], [7.223, 5.044, 4.491], [6.361, 9.079, 1.34], [2.273, 1.048, 4.278], [2.929, 3.967, 8.521], [6.069, 6.933, 9.139], [9.614, 4.981, 2.415], [7.779, 0.084, 3.596]], "Si": [[6.704, 1.605, 7.015], [9.627, 8.871, 7.212], [3.651, 8.975, 8.333]]}}, "run_times": ["a learned potential's quench at 7 K/ps in LAMMPS, 4 melts to a run, 4 runs (398 to 403 atoms): 3,916 to 4,003 s each on 4 vCPUs (AMD EPYC).", "a learned potential's quench of 6 small cells in LAMMPS (81 atoms): 186 s on 4 vCPUs (AMD EPYC).", "r²SCAN relaxation, 6 runs (79 to 81 atoms): 38 to 96 s each on 16 vCPUs (AMD EPYC).", "r²SCAN single point, 6 runs (79 to 81 atoms): 9 to 10 s each on 16 vCPUs (AMD EPYC).", "HSE06 single point, 6 runs (79 to 81 atoms): 20 to 23 s each on 16 vCPUs (AMD EPYC)."]}